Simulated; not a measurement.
{"property": "local vibrational modes of a defect", "host": "4H-SiC", "formula": "SiC", "defect": "Cl on a site of C paired with an interstitial N", "symbol": "Cl_C–N_i", "charge": "-1", "space_group_of_the_host": "P6_3mc", "series": ["Local modes of an interstitial N paired with another defect, in 4H-SiC", "Local modes of Cl_C–N_i in 4H-SiC, by charge", "Local modes of Cl_C–N_i(-1) across hosts"], "method": "Every value is calculated by DFT, and not measured, in the plane-wave PAW program VASP 6.6.1, and is in the meta-GGA r²SCAN unless it's under another method's name. The cell has 96 sites, on the lattice of r²SCAN in our DFT code, with one mean-value k-point, a cutoff of 500 eV and the PAW files C_GW_new, Cl_GW, N_GW_new and Si. Its charge has a uniform background, and its forces no correction for that. Each run began with a rough one in PBEsol, from neutral atoms, whose mismatch in charge can set off a BRMIX warning there. The form and spin that it starts from were the lowest at this charge in HSE06, in a search of many sites, shapes and spins in our DFT code, on an earlier build, in which this charge is stable for some Fermi levels. That leaves out states whose carrier spreads into the host's bands. Such a search misses a lower form in about 4% of cases. r²SCAN relaxed that start, and moved the light atom (N#1) by ±0.02 Å along three axes. The other force constants began as the perfect supercell's in r²SCAN, with guessed springs for new bonds. Those that a local mode needs were then calculated, by further moves along it, until at least 95% of it lay along calculated moves. That analysis is by our own code. To compare methods, the screened hybrid HSE06 and the GGAs PBEsol and RPBE were each set to relax the defect in that cell, and to move one light atom there along its stiffest axis. As a check, r²SCAN did the same in a larger cell, of 160 sites. All keep that one lattice. Each method's own would change its values. There is no dispersion term, spin–orbit coupling, temperature or zero-point expansion of the lattice.", "lab_check": "For modes of heavier atoms, r²SCAN passed a check against 45 measured lines in semiconductors, with none in an oxide. It found no mode for one. Its harmonic values of the rest were 2.0% off on average and 9% at worst, and its changes between defects in one host were 8% off, with the right sign in 269 of the 270 that were over 3%. HSE06 was about 2% off, and PBEsol and RPBE 3 to 4% too low. Over both H and heavier atoms, 45 isotope shifts were 4.6% off. Most of the measured lines were read in abstracts, reviews and tables, and no mode in a gap of the host's bands was among them.", "known_error": "In 95 defects in oxides, nitrides and other crystals with wide gaps, a cell of about twice this size changed local modes by 0.5% on average and 2.6% at most, but for one that relaxed otherwise. A 2×2×2 k-mesh changed those of about 120 defects by 0.2% on average and 3% at most. Harder PAW files at 950 eV changed 115 defects' modes by 0.5% on average and 7% at most. Moving every atom changed three defects' by at most 0.2%. A mode near a band's edge can count as local in one cell and not in another, and one can be missed if it's weakly localised, above all in a gap, or if it lies mostly on a displaced neighbour. Under 1,000 cm⁻¹ HSE06's values, which come from its forces, are now and then rough. ", "definitions": "A local mode here lies outside the perfect crystal's phonon bands (over 1% above their top, or in a gap and 2.5% clear of them), and has at least 30% of its kinetic energy on the light atoms and their neighbours. The defect's other atoms may have modes of their own, which are given apart, and only where they were calculated and lie over 2% above the bands. The point group is that of the atoms within about 3 Å of the defect, to 0.05 Å. Modes that it makes degenerate are given as one, at their mean, since the cell's shape and its k-points can split them, and can lower the point group too. Wavenumbers are harmonic unless they're called anharmonic, and are for each element's commonest isotope. Whether a mode shows in infrared absorption or Raman scattering isn't calculated. A light atom's force constants and own wavenumbers are with every other atom held, along its three principal axes, and aren't lines of a spectrum. Its quartiles are those of the wavenumbers among which its kinetic energy along that axis is shared once all atoms move. Inside the host's bands these are rough, since they rest mostly on the perfect crystal's force constants, and are no sharp lines. A small v is a vacancy.", "notes": ["The partly guessed force constants suggest a further mode above the host's bands, on the defect's other atoms. It wasn't calculated, and may be false."], "structure_in_r²SCAN": {"shape": "One Cl lies 0.86 Å from a 4-fold site of C, with 3 Si at 1.94 to 2.39 Å and 1 N at 2.15 Å. One N lies between the sites, with 3 Si at 1.76 to 1.86 Å and 1 Cl at 2.15 Å. Those two atoms are 2.15 Å apart. Of the host's other atoms, these have drawn together: Si–Si from 3.08 to 2.51 Å, Si–Si from 3.08 to 2.51 Å and Si–Si from 3.08 to 2.51 Å.", "point_group": "Cs", "atoms_Å": {"N#1": "0.000 0.000 0.000", "Si#2": "-0.854 -0.490 -1.456", "Si#3": "0.676 -1.364 1.070", "Si#4": "-0.845 1.268 1.069", "Cl#5": "-1.677 -0.968 0.945", "Si#6": "-3.290 -1.900 1.502"}, "largest_force_left_eV/Å": 0.005}, "electrons_in_r²SCAN": {"net_spin_μB": 1, "moments_in_the_atoms'_spheres_μB": {"Si#6": 0.11}, "least_gap_within_one_spin_at_the_k_point_eV": 1.13, "energies_of_other_net_spins_above_it_unrelaxed_eV": {"3 μB": 2.61}}, "top_of_the_host's_phonon_bands_in_r²SCAN": "956 cm⁻¹, from the force constants of a perfect cell of 160 sites. Those lack the long-range field of the longest longitudinal optical waves, which may lie higher, or in a gap. Without that field a gap among the optical bands can also close, and a mode in it then isn't listed.", "local_modes": "In r²SCAN none was found about N#1, whose motion is shared among the host's own modes, or only weakly localised.", "light_atoms_in_r²SCAN": [{"atom": "N#1", "neighbours_Å": {"Si#2": 1.758, "Si#4": 1.861, "Si#3": 1.861, "Cl#5": 2.155}, "principal_axes": [{"axis": "-0.67 -0.39 -0.63", "force_constant_eV/Å²": 27.5, "own_wavenumber_cm⁻¹": 730, "quartiles_cm⁻¹": [530, 770, 830]}, {"axis": "-0.54 -0.33 0.77", "force_constant_eV/Å²": 23.4, "own_wavenumber_cm⁻¹": 674, "quartiles_cm⁻¹": [500, 710, 800]}, {"axis": "-0.51 0.86 0.01", "force_constant_eV/Å²": 19.1, "own_wavenumber_cm⁻¹": 609, "quartiles_cm⁻¹": [520, 630, 640]}]}], "own_wavenumber_of_N#1_along_its_stiffest_axis": {"by_method_cm⁻¹": {"r²SCAN": 730, "HSE06": 735, "PBEsol": 704, "RPBE": 707, "r²SCAN in the larger cell": 726}, "methods'_range_as_%_of_their_mean": 4.4}, "bonds_by_method_Å": {"N#1–Si#2": {"r²SCAN": 1.758, "HSE06": 1.76, "PBEsol": 1.771, "RPBE": 1.773, "r²SCAN in the larger cell": 1.762}}, "host_crystal": {"primitive_cell_Å": ["3.0779 0.0000 0.0000", "-1.5390 2.6655 0.0000", "0.0000 0.0000 10.0772"], "supercell_matrices": {"96 sites": [[4, 2, 0], [-2, 2, 0], [1, 2, 1]]}}, "run_times": ["r²SCAN relaxation, force constants and local modes, in VASP, in the small cell (97 atoms): 3,118 s on 16 vCPUs (AMD EPYC).", "HSE06 relaxation and displacements, in VASP, in the small cell (97 atoms): 1,600 s on 32 vCPUs (AMD EPYC).", "PBEsol relaxation and displacements, in VASP, in the small cell (97 atoms): 537 s on 16 vCPUs (AMD EPYC).", "RPBE relaxation and displacements, in VASP, in the small cell (97 atoms): 479 s on 16 vCPUs (AMD EPYC).", "r²SCAN relaxation and displacements, in VASP, in the main cell (161 atoms): 3,119 s on 16 vCPUs (AMD EPYC).", "r²SCAN single point at another spin, in VASP, in the small cell (97 atoms): 180 s on 16 vCPUs (AMD EPYC)."]}